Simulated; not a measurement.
{"series": "Paramagnetic pairs with vanadium (V, which isn't a vacancy) on a site of Si in 4H-SiC, at the charge -2", "what_changes": "its partner (a small v is a vacancy)", "about": "These values are gathered from the members' own records, and the series may have further members that aren't given here. A pair of members is compared in the methods that have both. The methods disagree on it if two put it in opposite orders, each by more than any stated margin, and it's otherwise too close to tell if one is within that margin. Signs are counted likewise. A percentage is null where the mean size is within the margin. Agreement between methods doesn't show that they're right.", "quantities": [{"quantity": "the principal hyperfine coupling of ¹³C, for the shell and along the axis where it's largest in HSE06, in MHz", "methods_and_checks": ["These are calculated by DFT in VASP, in HSE06, a dielectric-dependent PBE0, r²SCAN and PBEsol, all at HSE06's static structure, with no spin–orbit coupling. Even in the hybrids, a small isotropic part can be off by tens of per cent or more for that reason, as each record's tests on radicals show. Each cell has one k-point. For the same spin density a coupling goes as 1/S. Against measured couplings, HSE06's median error in size was 7% for nuclei other than transition-metal guests' own, which passed our check, and 39% for those, which missed it: d³ and d⁵ ions were too small, and the d⁷ and d⁸ ions of Co, Ni and Cu too large."], "members": [{"member": "Be_Si, S = 1/2", "note": "on the hexagonal site of Si and the quasi-cubic site of Si", "HSE06": -31.3, "DD-PBE0": -27.0, "r²SCAN": -33.0, "PBEsol": -22.2}, {"member": "F_i, S = 1", "note": "on the hexagonal site of Si", "HSE06": -12.7, "DD-PBE0": -12.3, "r²SCAN": -10.9, "PBEsol": -11.5}, {"member": "H_i, S = 1", "note": "on the quasi-cubic site of Si", "HSE06": -13.1, "DD-PBE0": -12.5, "r²SCAN": -11.0, "PBEsol": -11.4}, {"member": "Mg_Si, S = 1/2", "note": "on the quasi-cubic site of Si and the quasi-cubic site of Si", "HSE06": -36.1, "DD-PBE0": -32.0, "r²SCAN": -36.2, "PBEsol": -26.5}, {"member": "v_C, S = 1/2", "note": "on the hexagonal site of C and the quasi-cubic site of Si", "HSE06": -19.7, "DD-PBE0": -18.5, "r²SCAN": -14.3, "PBEsol": -17.4}, {"member": "v_Si, S = 1/2", "note": "on the hexagonal site of Si and the quasi-cubic site of Si; another state is close", "HSE06": 229.0, "DD-PBE0": 205.0, "r²SCAN": 264.0, "PBEsol": 164.0}], "agreement": {"margin": 1.0, "all methods": {"on_each_member's_sign": {"agree": 6, "disagree": 0}, "on_each_pair's_order": {"agree": 14, "disagree": 0, "too_close_to_tell": 1}}, "DD-PBE0 against HSE06": {"on_each_member's_sign": {"agree": 6, "disagree": 0}, "on_each_pair's_order": {"agree": 14, "disagree": 0, "too_close_to_tell": 1}, "mean_difference": -2.23, "mean_absolute_difference_as_percent_of_the_mean_size": 10.1, "mean_absolute_difference_in_changes_between_members_as_percent_of_their_mean_size": 11.0}, "r²SCAN against HSE06": {"on_each_member's_sign": {"agree": 6, "disagree": 0}, "on_each_pair's_order": {"agree": 14, "disagree": 0, "too_close_to_tell": 1}, "mean_difference": 7.08, "mean_absolute_difference_as_percent_of_the_mean_size": 13.5, "mean_absolute_difference_in_changes_between_members_as_percent_of_their_mean_size": 14.4}, "PBEsol against HSE06": {"on_each_member's_sign": {"agree": 6, "disagree": 0}, "on_each_pair's_order": {"agree": 14, "disagree": 0, "too_close_to_tell": 1}, "mean_difference": -6.85, "mean_absolute_difference_as_percent_of_the_mean_size": 26.0, "mean_absolute_difference_in_changes_between_members_as_percent_of_their_mean_size": 28.6}}}, {"quantity": "the principal hyperfine coupling of ²⁹Si, for the shell and along the axis where it's largest in HSE06, in MHz", "methods_and_checks": ["These are calculated by DFT in VASP, in HSE06, a dielectric-dependent PBE0, r²SCAN and PBEsol, all at HSE06's static structure, with no spin–orbit coupling. Even in the hybrids, a small isotropic part can be off by tens of per cent or more for that reason, as each record's tests on radicals show. Each cell has one k-point. For the same spin density a coupling goes as 1/S. Against measured couplings, HSE06's median error in size was 7% for nuclei other than transition-metal guests' own, which passed our check, and 39% for those, which missed it: d³ and d⁵ ions were too small, and the d⁷ and d⁸ ions of Co, Ni and Cu too large."], "members": [{"member": "Be_Si, S = 1/2", "note": "on the hexagonal site of Si and the quasi-cubic site of Si", "HSE06": -29.8, "DD-PBE0": -31.8, "r²SCAN": -34.1, "PBEsol": -36.3}, {"member": "F_i, S = 1", "note": "on the hexagonal site of Si", "HSE06": -18.1, "DD-PBE0": -20.3, "r²SCAN": -22.2, "PBEsol": -24.6}, {"member": "H_i, S = 1", "note": "on the quasi-cubic site of Si. In PBEsol this coupling differs between the one k-point and a mesh by 16% of the larger.", "HSE06": -19.0, "DD-PBE0": -21.1, "r²SCAN": -22.8, "PBEsol": -28.4}, {"member": "Mg_Si, S = 1/2", "note": "on the quasi-cubic site of Si and the quasi-cubic site of Si. In PBEsol this coupling differs between the one k-point and a mesh by 15% of the larger.", "HSE06": -35.0, "DD-PBE0": -38.6, "r²SCAN": -43.0, "PBEsol": -50.2}, {"member": "v_C, S = 1/2", "note": "on the hexagonal site of C and the quasi-cubic site of Si", "HSE06": 156.0, "DD-PBE0": 115.0, "r²SCAN": 136.0, "PBEsol": 66.4}, {"member": "v_Si, S = 1/2", "note": "on the hexagonal site of Si and the quasi-cubic site of Si; another state is close. In PBEsol this coupling differs between the one k-point and a mesh by 14% of the larger.", "HSE06": 32.8, "DD-PBE0": 28.3, "r²SCAN": 31.1, "PBEsol": 20.7}], "agreement": {"margin": 1.0, "all methods": {"on_each_member's_sign": {"agree": 6, "disagree": 0}, "on_each_pair's_order": {"agree": 14, "disagree": 0, "too_close_to_tell": 1}}, "DD-PBE0 against HSE06": {"on_each_member's_sign": {"agree": 6, "disagree": 0}, "on_each_pair's_order": {"agree": 14, "disagree": 0, "too_close_to_tell": 1}, "mean_difference": -9.23, "mean_absolute_difference_as_percent_of_the_mean_size": 19.1, "mean_absolute_difference_in_changes_between_members_as_percent_of_their_mean_size": 17.8}, "r²SCAN against HSE06": {"on_each_member's_sign": {"agree": 6, "disagree": 0}, "on_each_pair's_order": {"agree": 14, "disagree": 0, "too_close_to_tell": 1}, "mean_difference": -6.98, "mean_absolute_difference_as_percent_of_the_mean_size": 14.4, "mean_absolute_difference_in_changes_between_members_as_percent_of_their_mean_size": 9.1}, "PBEsol against HSE06": {"on_each_member's_sign": {"agree": 6, "disagree": 0}, "on_each_pair's_order": {"agree": 14, "disagree": 0, "too_close_to_tell": 1}, "mean_difference": -23.2, "mean_absolute_difference_as_percent_of_the_mean_size": 47.9, "mean_absolute_difference_in_changes_between_members_as_percent_of_their_mean_size": 38.8}}}]}